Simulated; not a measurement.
{"series": "Local modes of As_Si–O_i in 4H-SiC, by charge", "what_changes": "the charge", "about": "These values are gathered from the members' own records, and the series may have further members that aren't given here. A pair of members is compared in the methods that have both. The methods disagree on it if two put it in opposite orders, each by more than any stated margin, and it's otherwise too close to tell if one is within that margin. Signs are counted likewise. A percentage is null where the mean size is within the margin. Agreement between methods doesn't show that they're right.", "quantities": [{"quantity": "the harmonic wavenumber of the highest local vibrational mode of the defect's light atoms and their neighbours, in cm⁻¹", "methods_and_checks": ["Plane-wave PAW DFT in VASP, by finite displacements, in cells of 64 to 224 sites. Each method relaxes the defect itself, on one fixed lattice. A mode counts as local only outside the host's phonon bands, so a defect with none may still vibrate faster than one whose mode lies in a gap between them. Another method's value is for the mode that is highest in r²SCAN, though it may not be that method's own highest. It's r²SCAN's value times their ratio, which may be from a smaller cell or fewer k-points. A small v is a vacancy. For modes of heavier atoms, r²SCAN passed a check against 45 measured lines in semiconductors, with none in an oxide. It found no mode for one. Its harmonic values of the rest were 2.0% off on average and 9% at worst, and its changes between defects in one host were 8% off, with the right sign in 269 of the 270 that were over 3%. HSE06 was about 2% off, and PBEsol and RPBE 3 to 4% too low."], "members": [{"member": "-1", "note": "In r²SCAN it lies in the gap between the host's phonon bands, from 627 to 740 cm⁻¹. It's mostly a motion of the atoms about the light ones.", "r²SCAN": 644.0, "HSE06": 647.0, "PBEsol": 626.0, "RPBE": 629.0}, {"member": "+1", "note": "In r²SCAN it lies 37% above the host's phonon bands. The light atom with the largest share is O (60%), which is nearest to C at 1.38 Å and Si at 1.60 Å.", "r²SCAN": 1310.0, "HSE06": 1354.0, "PBEsol": 1290.0, "RPBE": 1277.0}], "agreement": {"margin": 10.0, "all methods": {"on_each_member's_sign": {"agree": 2, "disagree": 0}, "on_each_pair's_order": {"agree": 1, "disagree": 0}}, "HSE06 against r²SCAN": {"on_each_member's_sign": {"agree": 2, "disagree": 0}, "on_each_pair's_order": {"agree": 1, "disagree": 0}, "mean_difference": 23.5, "mean_absolute_difference_as_percent_of_the_mean_size": 2.4, "mean_absolute_difference_in_changes_between_members_as_percent_of_their_mean_size": 6.2}, "PBEsol against r²SCAN": {"on_each_member's_sign": {"agree": 2, "disagree": 0}, "on_each_pair's_order": {"agree": 1, "disagree": 0}, "mean_difference": -19.0, "mean_absolute_difference_as_percent_of_the_mean_size": 1.9, "mean_absolute_difference_in_changes_between_members_as_percent_of_their_mean_size": 0.3}, "RPBE against r²SCAN": {"on_each_member's_sign": {"agree": 2, "disagree": 0}, "on_each_pair's_order": {"agree": 1, "disagree": 0}, "mean_difference": -24.0, "mean_absolute_difference_as_percent_of_the_mean_size": 2.5, "mean_absolute_difference_in_changes_between_members_as_percent_of_their_mean_size": 2.7}}}]}